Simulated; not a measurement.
{"formula": "La8Bi3As3", "space_group": "C2", "property": "plasma frequency and Fermi velocity", "method": {"name": "r²SCAN+rVV10", "program": "The DFT code and BoltzTraP2 26.3.1", "known_error": "In our tests on 28 metals, its plasma frequencies missed the measured ones by 13% in the median and were mostly too high, most of all in the magnets Fe and FeSn, at 1.7 and 2.6 times the measured."}, "notes": ["BoltzTraP2 interpolated the bands from 366 irreducible k-points. The sums over the Fermi surface are at 300 K, without spin–orbit coupling. The plasma frequency is Drude's, unscreened. All electrons are taken to have one mean free path λ, which isn't calculated. Correlations that make electrons heavier are left out.", "These are the figures of the magnetic order that is given, and can change much with that order."], "caution": "The crystal's structure or ground state is in some doubt; see the notes after the results.", "values": {"plasma_frequency_eV": 1.52, "rms_fermi_velocity_1e5_m_per_s": 1.87, "resistivity_times_mean_free_path_1e-16_ohm_m2": 43.1, "lowest_plasma_frequency_eV": 1.33, "highest_plasma_frequency_eV": 1.81, "resistivity_times_mean_free_path_along_best_axis_1e-16_ohm_m2": 31.5, "resistivity_times_mean_free_path_along_worst_axis_1e-16_ohm_m2": 53.2, "spin_polarisation_of_current_percent": -13}, "structure": {"cell": {"a": 13.419, "b": 9.46, "c": 9.478, "beta": 134.19}, "sites": [["La", "4c", 0.0755, 0, 0.4023], ["La", "4c", 0.0828, 0.381, 0.2785], ["La", "4c", 0.1585, 0.6235, 0.7101], ["La", "4c", 0.1892, 0.7715, 0.1329], ["Bi", "2a", 0, 0.0804, 0], ["Bi", "4c", 0.2426, 0.4438, 0.1084], ["As", "2b", 0, 0.3085, 0.5], ["As", "4c", 0.1262, 0.6942, 0.3695]], "relaxed_in": "r²SCAN+rVV10", "starting_structure": "a guess, made by putting other elements into another crystal's structure, and relaxing or resizing it with learned potentials"}, "ground_state": {"method": "r²SCAN+rVV10", "program": "dft", "energy_above_hull_meV_per_atom": 53, "magnetic_order": "ferromagnetic", "kind_of_order_is_decided_in_this_method": false}, "notes_on_the_results": {"notes": ["The plasma frequency is 1.81 eV along c, 1.37 along b and 1.33 normal to the bc plane, with a root mean square of 1.52.", "The resistivity times λ is 31.5 × 10⁻¹⁶ Ω m² at 2° from c, 52.5 along b and 53.2 at 2° from the normal to the bc plane, with a harmonic mean of 43.1.", "The mean plasma frequency is 1.00 eV for the majority spin and 1.14 eV for the minority spin, which add in squares. In these sums the two spins have 0.36 and 0.41 states per eV and atom, with root-mean-square velocities of 1.80 and 1.93 × 10⁵ m/s. With one relaxation time, the current's spin polarisation is 13%, in favour of the minority spin.", "The remaining notes are on the crystal's structure and ground state.", "The magnetic order is undecided, since a rougher run with opposed spins, which are slight within the atomic spheres, ended near or below parallel spins and wasn't followed up. DFT often gives a metal weak moments that the real one lacks, so this one's may not be real."]}, "run_times": {"this_property": ["r²SCAN+rVV10 single point with band energies, 5 runs (14 atoms, 6×6×6 k-mesh, spin-polarised): from 2.7 min (bands at 57 k-points) to 5.4 min (bands at 320 k-points) on 16 vCPUs (AMD EPYC), summing to 20 min.", "BoltzTraP2, band interpolation and Boltzmann transport, 3 runs (14 atoms, 13 bands): from 4 s (57 irreducible k-points) to 5 s (366 irreducible k-points) on 4 vCPUs (AMD EPYC), summing to 13 s.", "Together these used 5.3 vCPU-hours."]}}